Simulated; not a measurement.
{"formula": "Rb3LuP2", "space_group": "Ibam", "property": "band gap", "method": {"name": "HSE06, without phonons or spin–orbit coupling, but for the values that name the coupling", "program": "dft", "known_error": "In our tests on 150 semiconductors to which it gave 1 to 4 eV, HSE06 missed the measured gap by 0.3 eV on average, and was up to about 1 eV too narrow in ionic ones."}, "structure": {"cell": {"a": 8.03, "b": 15.171, "c": 6.994}, "sites": [["Rb", "4a", 0, 0, 0.25], ["Rb", "8j", 0.2193, 0.3118, 0], ["Lu", "4b", 0.5, 0, 0.25], ["P", "8j", 0.1828, 0.594, 0]], "relaxed_in": "r²SCAN+rVV10", "starting_structure": "a guess, made by putting other elements into another crystal's structure, and relaxing or resizing it with learned potentials"}, "values": {"band_gap_eV": 1.46, "gap_type": "direct", "valence_top_at": "Γ", "conduction_bottom_at": "Γ", "least_direct_gap_eV": 1.46, "band_gap_with_spin_orbit_eV": 1.46}, "ground_state": {"method": "r²SCAN+rVV10", "program": "dft", "energy_above_hull_meV_per_atom": 9, "band_gap_eV": 1.11, "magnetic_order": "none"}, "notes_on_the_results": {"notes": ["Spin–orbit coupling doesn't change the gap in r²SCAN on this structure, and so is taken not to change HSE06's."]}, "run_times": {"this_property": ["HSE06 single point with band energies (12 atoms, 32 k-points, bands at 2 k-points): 18 s on 16 vCPUs (Intel Xeon).", "r²SCAN single point, 2 runs (12 atoms): 14 s (24 k-points) and 25 s (96 k-points) on 4 vCPUs (Intel Xeon).", "r²SCAN single point with band energies (12 atoms, 24 k-points, bands at 58 k-points): 13 s on 16 vCPUs (Intel Xeon).", "r²SCAN single point with band energies (12 atoms, 24 k-points, bands at 16 k-points): 20 s on 4 vCPUs (Intel Xeon).", "r²SCAN+SOC single point with band energies (12 atoms, 24 k-points, with a search for the band edges over many further k-points): 22 s on 16 vCPUs (Intel Xeon).", "Together these used 18 vCPU-minutes.", "Of these, the runs added for a study of the band edges with spin–orbit coupling (methods run: r²SCAN, r²SCAN+SOC) used 13 vCPU-minutes.", "A calculation may also rest on runs that weren't added for it."]}}